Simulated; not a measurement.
{"material": "Fm-3m Ag(111) on C2/c CaAl₄O₇(11-1)", "family": "metals on semiconductors and insulators", "design": {"substrate": "CaAl4O7", "film": "Ag", "fit": 1}, "method": "One abrupt interface between two stoichiometric slabs in vacuum, at 0 K, with the film strained to the substrate. Indices are on the axes of each space group's standard setting. Each crystal was relaxed beforehand in r²SCAN+rVV10 in VASP. The learned potential PET-MAD ranked its faces and endings, and with D3 chose the arrangement, and but for magnetic metals and some other magnets set the film's thinning and inner displacements and each slab's far face, which DFT holds as they are. r²SCAN+rVV10 in our DFT code (PAW, 480 eV, dipole correction) relaxed up to 6 Å on each side of the interface, and the same atoms of each slab alone, for up to three pairs of endings. The values are those of the pair with the highest work of separation less the cost of its two cuts, which is the potential's less what the bare slabs gain in DFT. That pair's bare substrate is then looked up in a table, made once beforehand, of the slabs that this library's calculations relaxed for the same cut of that face. The lowest in the same cell and on the same k-mesh is taken, unless one on another mesh, or in a smaller cell that tiles this one, is clearly lower. Any with more paired anions is passed over. The table's slab is run as it stands, in this cell and on this k-mesh, and here it's 0.27 J/m² lower than the search's own. So the work of separation, the substrate's bare levels and the dipole are that slab's. The bare film is the search's own, and may not be its lowest. The field that carries the joined cell's band edges to the interface is still fitted with the search's own slab. Band edges are those of the unstrained bulk crystals in HSE06, plus any spin–orbit shift, lined up by the atoms' potentials in each slab's middle, and followed to the interface along any field there.", "check_against_measurements": {"summary": "The barriers were compared with published measurements on 249 pairs, whatever face was measured and with a pair's two barriers related by its measured gap, and were 0.45 eV off for electrons and 0.53 for holes (root mean square), with the largest misses on wide gaps. Their differences between two substrates under one metal beat predicting none, though for electrons only narrowly without the gaps of over 5 eV, but those between two metals on one substrate didn't: they were 0.44 eV off against 0.38, though 70% of those measured at 0.2 eV or more had the right sign. The works were compared with those of 62 pairs, mostly from liquid drops on ceramics or glass and then raised by 28% (the median by which the solid metals' calculated surface energies exceed their liquids' measured surface tensions), and were 0.76 J/m² too high on average, most of all on nitrides, SiC and diamond, and their differences were worse than predicting none (1.04 against 0.54 J/m²). The dipole is unchecked. Where two metals' barriers were calculated to differ by 0.65 eV or more, the measured difference was typically a third of that, so a ranking of metals is the calculation's, and may not hold in real contacts. The 25 electron barriers that were calculated at 0.6 eV or less, with 1.5 eV or more for holes, were 0.5 eV too low on average. About a fifth of the library was added after this comparison: most of its magnets, ordered alloys and semimetals, every crystal of over 24 atoms, and those with Pr, Nd or a noble gas. Eleven electron barriers with those metals, seven of them Cr's, were then 0.77 eV off, or 0.43 without Cr on BN, which was 2.2 eV too low. Three more were stopped unfinished.", "properties": {"electron barrier": {"bar": "missed, with an error in a change of substrate of 0.63 eV, against a bar of 0.40 and 1.31 for predicting no change", "least_change_taken_as_resolved": "0.65 eV"}, "hole barrier": {"bar": "missed, with an error in a change of substrate of 0.80 eV, against a bar of 0.40 and 1.71 for predicting no change", "least_change_taken_as_resolved": "0.8 eV"}}, "failed": {"a barrier's change between two metals on one substrate": "an error of 0.44 eV, against a bar of 0.40 and 0.38 for predicting no change", "work of separation": "an error in a change of 1.04 J/m², against a bar of 0.45 and 0.54 for predicting no change"}}, "known_limit": "Against measurements of liquid metals on crystals with a gap, this method's works of separation did worse than predicting no change. They are those of ideal, clean faces, and can be many times the measured ones, above all on diamond, SiC and nitrides.", "warnings": ["Nothing tests how far the two crystals would react in time, or whether this interface could be grown. Other faces, endings or oxygen contents can give very different values."], "caution": "Some of these results are doubtful; see the notes after them.", "substrate": {"formula": "CaAl4O7", "space_group": "C2/c", "lattice_lengths_A": [12.825, 8.862, 5.441], "face": "(11-1)", "cells_in_the_ending": 1, "outer_planes_before_relaxing": "Al₂O₂, O₂ at 0.5 Å, Al₂O₂ at 1.3 Å, Al₂O₂ at 1.7 Å", "on_the_relaxed_bare_face": "each element's outermost atom lies at a depth of 0.0 Å for O, 0.7 Å for Al and 3.5 Å for Ca", "hse06_gap_eV": 5.88, "r2scan_rvv10_gap_without_spin_orbit_coupling_eV": 4.73, "spin_orbit_coupling_included": false, "bare_ionisation_energy_eV": 8.51, "bare_electron_affinity_eV": 2.64}, "film": {"formula": "Ag", "space_group": "Fm-3m", "lattice_lengths_A": [4.083, 4.083, 4.083], "face": "(111)", "cells_in_the_ending": 1, "outer_planes_before_relaxing": "Ag, Ag at 2.4 Å", "note": "The lattice lengths are the unstrained crystal's, and the bare levels the strained film's.", "bare_work_function_eV": 4.58}, "fit": "9 cells of Ag(111) on 1 of CaAl₄O₇(11-1), with [2-31] along [1-10], in 64.4 Å² and 141 atoms; the film is strained by +2.3% and −3.2% in the plane and +0.5% along its normal", "values": {"electron_barrier_eV": 2.95, "hole_barrier_eV": 2.93, "work_of_separation_J_per_m2": 0.63, "shortest_distance_across_A": 2.29, "interface_dipole_eV": -1.0}, "standard_errors": {}, "definitions": {"electron_barrier_eV": "The substrate's conduction edge less the Fermi level.", "hole_barrier_eV": "The Fermi level less the substrate's valence edge.", "work_of_separation_J_per_m2": "The energy to part the interface into two relaxed slabs, with the film still strained.", "shortest_distance_across_A": "The shortest distance between an atom of the substrate and one of the film.", "interface_dipole_eV": "How far joining raises the film's levels against the substrate's, from where a common vacuum level puts them."}, "search": ["the learned potential PET-MAD, with D3's dispersion, relaxed 48 placings of 3 pairs of endings, and has a work of separation of 1.00 J/m² for this one, against its own bare slabs", "CaAl₄O₇ ends, before relaxing and in one cell of its face, in Al₂O₂, O₂ at 0.5 Å, Al₂O₂ at 1.3 Å, Al₂O₂ at 1.7 Å"], "other_endings": ["with CaAl₄O₇ ending in Ca, O at 0.7 Å, Al₂O₂ at 1.2 Å, O₂ at 1.5 Å, the search's own cells rank 0.23 J/m² behind in the same DFT, and that pair was taken no further", "with CaAl₄O₇ ending in CaO, CaO at 0.8 Å, Al₂O₂ at 1.4 Å, O₂ at 1.7 Å, the search's own cells rank 0.26 J/m² behind in the same DFT, and that pair was taken no further"], "bonding": "shortest distance across 2.29 Å (Ag–O, the film's atom first); contacts within 1.17 times their covalent radii and 0.7 Å of both atoms' shortest: Ag–O 4.7 per nm² at 2.29–2.39 Å, Ag–Al 7.8 per nm² at 2.65–3.06 Å", "structure": {"cell_A": [[7.794, 0.0, 0.0], [-1.473, 8.257, 0.0], [0.0, 0.0, 43.2]], "symbols": "O Ca Ca O O Al O Al O O Al O Al O O Al O Al O O Al O Al O O Ca Ca O O Al O Al O O Al O Al O O Al O Al O O Al O Al O O Ca Ca O O Al O Al O O Al O Al O O Al O Al O O Al O Al O O Ca Ca O O Al O Al O O Al O Al O O Al O Al O O Al O Al O Ag Ag Ag Ag Ag Ag Ag Ag Ag Ag Ag Ag Ag Ag Ag Ag Ag Ag Ag Ag Ag Ag Ag Ag Ag Ag Ag Ag Ag Ag Ag Ag Ag Ag Ag Ag Ag Ag Ag Ag Ag Ag Ag Ag Ag", "substrate_atoms": 96, "positions_from_the_learned_potential_A": [[-0.78, 6.58, 7.14], [6.79, 4.4, 7.65], [0.95, 7.73, 7.74], [1.42, 4.25, 7.78], [5.96, 0.11, 7.9], [2.76, 3.06, 8.26], [4.48, 2.69, 8.02], [5.71, 7.16, 8.2], [1.88, 1.56, 8.37], [5.06, 5.54, 8.56], [5.45, 1.45, 8.88], [2.81, 4.0, 9.84], [1.43, 5.0, 9.39], [1.77, 6.69, 9.54], [-1.09, 7.83, 9.54], [0.73, 1.27, 9.67], [7.01, 2.26, 9.54], [4.33, 4.88, 9.94], [4.64, 0.85, 10.32], [-0.06, 4.8, 10.26], [2.77, 7.49, 10.75], [5.15, 3.73, 10.93], [6.85, 3.45, 10.91], [4.04, 6.27, 11.04], [1.45, 1.61, 11.24], [-0.33, 6.91, 11.51], [3.67, 2.21, 11.95], [1.84, 7.6, 12.24], [-0.52, 2.96, 12.56], [4.38, 5.56, 12.62], [6.12, 5.41, 12.78], [0.7, 1.67, 12.82], [3.33, 4.25, 13.04], [0.12, 0.06, 13.09], [6.93, 4.23, 13.79], [4.05, 6.86, 13.83], [2.54, 7.81, 13.84], [4.5, 1.22, 14.06], [1.72, 2.28, 14.1], [2.21, 3.95, 14.33], [0.7, 4.9, 14.34], [5.61, 7.52, 14.38], [6.1, 3.44, 15.08], [1.42, 7.51, 15.12], [5.52, 1.83, 15.34], [6.43, 6.34, 15.38], [0.37, 6.2, 15.55], [6.74, 0.54, 15.6], [2.89, 4.17, 15.92], [2.46, 1.31, 16.12], [5.04, 4.79, 16.65], [4.62, 1.93, 16.85], [0.76, 5.56, 17.17], [5.66, 8.16, 17.22], [-0.39, 8.02, 17.38], [1.98, 4.27, 17.43], [4.62, 6.85, 17.64], [1.4, 2.66, 17.69], [0.42, 6.84, 18.39], [6.81, 1.2, 18.43], [5.29, 2.15, 18.44], [5.79, 3.83, 18.66], [3.0, 4.88, 18.71], [3.5, 6.55, 18.93], [1.98, 7.5, 18.94], [0.57, 1.87, 18.98], [-0.41, 6.03, 19.67], [4.19, 1.84, 19.73], [6.82, 4.42, 19.95], [1.39, 0.68, 19.98], [3.13, 0.55, 20.16], [0.21, 3.1, 20.25], [4.19, 6.79, 20.5], [3.78, 3.93, 20.7], [6.3, 7.45, 21.19], [5.92, 4.53, 21.46], [2.05, 8.15, 21.78], [0.69, 2.52, 21.88], [2.43, 2.35, 21.95], [3.3, 6.87, 22.01], [7.57, 1.18, 22.51], [2.72, 5.27, 22.26], [3.26, 1.21, 22.97], [0.4, 3.86, 23.03], [6.7, 4.85, 22.99], [-0.56, 6.52, 23.04], [4.37, 7.44, 23.24], [6.32, 0.77, 23.62], [4.89, 1.83, 23.4], [1.95, 4.54, 23.61], [2.53, 0.43, 24.33], [5.69, 4.5, 24.34], [0.43, 7.09, 24.3], [2.94, 3.38, 24.47], [4.66, 3.17, 24.54], [1.49, 5.79, 24.78], [4.1, 6.0, 36.06], [2.48, 5.7, 33.69], [3.14, 7.23, 31.34], [4.31, 6.02, 28.94], [2.75, 5.8, 26.69], [5.09, 0.49, 36.06], [3.47, 0.19, 33.69], [4.12, 1.73, 31.34], [5.26, 0.49, 28.93], [3.7, 0.28, 26.55], [6.38, 7.83, 36.06], [4.76, 7.53, 33.69], [6.88, 0.81, 31.34], [-1.28, 7.87, 29.0], [5.02, 7.58, 26.32], [1.34, 6.91, 36.06], [-0.28, 6.61, 33.69], [0.37, 8.15, 31.34], [1.56, 6.95, 29.02], [-0.14, 6.66, 26.83], [4.6, 3.24, 36.06], [2.98, 2.94, 33.69], [3.63, 4.48, 31.34], [4.8, 3.24, 28.99], [3.14, 3.0, 26.77], [7.36, 2.33, 36.06], [5.74, 2.03, 33.69], [6.39, 3.56, 31.34], [-0.24, 2.33, 28.95], [5.98, 2.0, 26.55], [2.32, 1.41, 36.06], [0.7, 1.11, 33.69], [1.36, 2.64, 31.34], [2.48, 1.41, 28.95], [0.87, 1.11, 26.42], [6.87, 5.08, 36.06], [5.25, 4.78, 33.69], [5.9, 6.31, 31.34], [-0.75, 5.08, 29.05], [5.5, 4.83, 26.67], [1.83, 4.16, 36.06], [0.21, 3.86, 33.69], [0.86, 5.4, 31.34], [2.01, 4.2, 29.02], [0.4, 3.87, 26.67]], "relaxed_positions_A": [[-0.78, 6.58, 7.14], [6.79, 4.4, 7.65], [0.95, 7.73, 7.74], [1.42, 4.25, 7.78], [5.96, 0.11, 7.9], [2.76, 3.06, 8.26], [4.48, 2.69, 8.02], [5.71, 7.16, 8.2], [1.88, 1.56, 8.37], [5.06, 5.54, 8.56], [5.45, 1.45, 8.88], [2.81, 4.0, 9.84], [1.43, 5.0, 9.39], [1.77, 6.69, 9.54], [-1.09, 7.83, 9.54], [0.73, 1.27, 9.67], [7.01, 2.26, 9.54], [4.33, 4.88, 9.94], [4.64, 0.85, 10.32], [-0.06, 4.8, 10.26], [2.77, 7.49, 10.75], [5.15, 3.73, 10.93], [6.85, 3.45, 10.91], [4.04, 6.27, 11.04], [1.45, 1.61, 11.24], [-0.33, 6.91, 11.51], [3.67, 2.21, 11.95], [1.84, 7.6, 12.24], [-0.52, 2.96, 12.56], [4.38, 5.56, 12.62], [6.12, 5.41, 12.78], [0.7, 1.67, 12.82], [3.33, 4.25, 13.04], [0.12, 0.06, 13.09], [6.93, 4.23, 13.79], [4.05, 6.86, 13.83], [2.54, 7.81, 13.84], [4.5, 1.22, 14.06], [1.72, 2.28, 14.1], [2.21, 3.95, 14.33], [0.7, 4.9, 14.34], [5.61, 7.52, 14.38], [6.1, 3.44, 15.08], [1.42, 7.51, 15.12], [5.52, 1.83, 15.34], [6.43, 6.34, 15.38], [0.37, 6.2, 15.55], [6.74, 0.54, 15.6], [2.89, 4.17, 15.92], [2.46, 1.31, 16.12], [5.04, 4.79, 16.65], [4.62, 1.93, 16.85], [0.76, 5.56, 17.17], [5.66, 8.16, 17.22], [-0.39, 8.02, 17.38], [1.98, 4.27, 17.43], [4.62, 6.85, 17.64], [1.4, 2.66, 17.69], [0.42, 6.84, 18.39], [6.81, 1.2, 18.43], [5.29, 2.15, 18.44], [5.79, 3.83, 18.66], [3.0, 4.88, 18.71], [3.5, 6.55, 18.93], [1.98, 7.5, 18.94], [0.57, 1.87, 18.98], [-0.41, 6.03, 19.67], [4.19, 1.84, 19.73], [6.82, 4.42, 19.95], [1.39, 0.68, 19.98], [3.13, 0.55, 20.17], [0.22, 3.1, 20.25], [4.19, 6.79, 20.5], [3.78, 3.92, 20.7], [6.3, 7.45, 21.19], [5.92, 4.52, 21.46], [2.07, 8.15, 21.78], [0.7, 2.52, 21.88], [2.44, 2.35, 21.95], [3.3, 6.86, 22.01], [7.58, 1.18, 22.49], [2.72, 5.26, 22.25], [3.26, 1.21, 22.99], [0.4, 3.86, 23.02], [6.71, 4.85, 22.98], [-0.55, 6.52, 23.03], [4.38, 7.43, 23.23], [6.33, 0.76, 23.61], [4.9, 1.82, 23.43], [1.95, 4.53, 23.62], [2.54, 0.42, 24.35], [5.71, 4.48, 24.34], [0.44, 7.08, 24.3], [2.95, 3.38, 24.47], [4.66, 3.18, 24.54], [1.48, 5.78, 24.78], [4.1, 6.01, 36.07], [2.48, 5.71, 33.7], [3.13, 7.25, 31.34], [4.3, 6.05, 28.95], [2.76, 5.82, 26.68], [5.08, 0.51, 36.07], [3.46, 0.21, 33.7], [4.11, 1.74, 31.34], [5.24, 0.52, 28.95], [3.69, 0.29, 26.57], [6.37, 7.85, 36.07], [4.75, 7.55, 33.7], [6.88, 0.83, 31.34], [-1.29, 7.89, 29.02], [4.99, 7.59, 26.31], [1.34, 6.93, 36.07], [-0.28, 6.63, 33.7], [0.37, 8.17, 31.34], [1.54, 6.98, 29.01], [-0.17, 6.68, 26.84], [4.59, 3.26, 36.07], [2.97, 2.96, 33.7], [3.62, 4.5, 31.34], [4.79, 3.27, 29.0], [3.12, 3.01, 26.79], [7.35, 2.34, 36.07], [5.73, 2.04, 33.7], [6.38, 3.58, 31.34], [-0.24, 2.36, 28.97], [5.96, 2.02, 26.57], [2.32, 1.43, 36.07], [0.7, 1.13, 33.7], [1.35, 2.66, 31.34], [2.45, 1.42, 28.96], [0.85, 1.13, 26.43], [6.86, 5.1, 36.07], [5.24, 4.8, 33.7], [5.89, 6.33, 31.34], [-0.75, 5.1, 29.06], [5.49, 4.84, 26.69], [1.83, 4.18, 36.07], [0.21, 3.88, 33.7], [0.86, 5.41, 31.34], [2.0, 4.22, 29.02], [0.38, 3.88, 26.67]], "largest_force_eV_per_A": 0.024}, "notes_on_the_results": {"warnings": ["Alone, the slab of CaAl₄O₇ has rearranged, moving an atom of Al by 1.5 Å. Its bare levels are that slab's, and the work is measured against it.", "The method joins the film to the table's slab again only where under 0.5 J/m² of work is left, so this joined cell is the search's own, and may not be the lowest. A lower one would have a higher work, and could have another line-up and dipole.", "The comparison with measurements had each search's own bare slabs and joined cell, so it doesn't test a work that is found this way."]}, "run_times": ["structure search with the learned potential PET-MAD and D3 (141 atoms): 553 s on 16 vCPUs (AMD EPYC).", "r²SCAN+rVV10 potentials and edges of a bulk crystal in our DFT code (24 atoms): 5 s on 16 vCPUs (AMD EPYC).", "HSE06 band edges of a bulk crystal in our DFT code (24 atoms): 12 s on 16 vCPUs (AMD EPYC).", "r²SCAN+rVV10 relaxation of a slab in our DFT code, 7 runs (45 to 141 atoms): 18 to 256 s each on 16 vCPUs (AMD EPYC, Intel Xeon).", "r²SCAN+rVV10 single point of a slab in our DFT code, 7 runs (45 to 141 atoms): 16 to 570 s each on 16 vCPUs (AMD EPYC, Intel Xeon).", "r²SCAN+rVV10 single point of the table's slab in our DFT code (96 atoms): 84 s on 16 vCPUs (Intel Xeon).", "HSE06 band edges of CaAl₄O₇, at listed points and over the zone, in our DFT code (24 atoms): 15 s on 16 vCPUs (AMD EPYC)."]}